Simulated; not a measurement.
{"formula": "Na4GeS4", "space_group": "P-42_1c", "property": "effective masses", "method": {"name": "r²SCAN without spin–orbit coupling or phonons, as the bare bands' conductivity masses, averaged over each edge's carriers at 300 K", "program": "The DFT code and BoltzTraP2 26.3.1", "known_error": "In our tests against HSE06 with spin–orbit coupling, r²SCAN's mean masses were 8% off for the electrons of 12 semiconductors and 13% off for the holes of nine, which were mostly too light."}, "notes": ["A carrier's mass is the harmonic mean over directions.", "The distance to the next band is the least at one k-point, among the states within 0.1 eV of the edge.", "Spin–orbit coupling splits a degenerate valence top, and can make the holes' density-of-states mass lighter.", "The remaining notes are on the crystal's structure and ground state.", "The gap in r²SCAN is typically 20 to 30% too narrow, by our tests."], "structure": {"cell": {"a": 7.698, "c": 6.86}, "sites": [["Na", "8e", 0.0919, 0.301, 0.4707], ["Ge", "2a", 0, 0, 0], ["S", "8e", 0.0879, 0.7754, 0.8194]], "relaxed_in": "r²SCAN", "starting_structure": "a guess, made by putting other elements into another crystal's structure, and relaxing or resizing it with learned potentials"}, "values": {"electron_mass_mₑ": 0.81, "electron_masses_by_direction_mₑ": {"in the ab plane": 0.78, "along c": 0.85}, "electron_density_of_states_mass_mₑ": 0.8, "effective_density_of_conduction_states_at_300_K_per_cm3": 1.8e+19, "conduction_bottom_at": "Γ", "distance_to_the_next_conduction_band_eV": 0.07, "hole_mass_mₑ": 1.6, "hole_masses_by_direction_mₑ": {"in the ab plane": 1.4, "along c": 2.2}, "hole_density_of_states_mass_mₑ": 2.5, "effective_density_of_valence_states_at_300_K_per_cm3": 9.9e+19, "valence_top_at": "Γ", "distance_to_the_next_valence_band_eV": 0.0}, "ground_state": {"method": "r²SCAN", "program": "dft", "energy_above_hull_meV_per_atom": 0, "magnetic_order": "none"}, "notes_on_the_results": {"notes": ["Two bands meet at the valence top, to within 5 meV."]}, "run_times": {"this_property": ["r²SCAN single point with band energies, 2 runs (18 atoms, 36 k-points): 29 s (bands at 13 k-points) and 34 s (bands at 24 k-points) on 4 vCPUs (Intel Xeon).", "r²SCAN single point with band energies, 4 runs (18 atoms, 36 k-points): from 15 s (bands at 102 k-points) to 37 s (bands at 320 k-points) on 16 vCPUs (Intel Xeon), summing to 1.8 min.", "BoltzTraP2, band interpolation and Boltzmann transport (18 atoms, 6 bands, 227 irreducible k-points): 4 s on 4 vCPUs (AMD EPYC).", "Together these used 33 vCPU-minutes."]}}